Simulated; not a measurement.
{"subject": "Diffusion of Ge as an interstitial, or on a site beside an interstitial Si atom, at charge 0, along the Σ5 (210)[001] symmetric tilt boundary of Si (diamond)", "series": ["Interstitials diffusing along the Σ5 (210)[001] symmetric tilt boundary of Si (diamond), in which the moving element or its charge changes", "Diffusion of Ge as an interstitial, or on a site beside an interstitial Si atom, at charge 0, along grain boundaries of Si (diamond), in which the boundary changes"], "method": "Plane-wave PAW r²SCAN in our DFT code, at a cutoff of 360 eV, with no spin–orbit coupling, zero-point energy, tunnelling or entropy. The periodic cell has 144 sites and one defect, 10.2 Å from its images. Its size is fixed, as are the atoms at its second boundary, 14.6 Å away. The perfect crystal's cell has 216 sites, and meshes that are about as dense. A learned potential proposed the defect's forms and the hops between them, some of several atoms at once, within about 4.5 Å of the boundary. An optimiser of ours then relaxed on r²SCAN's forces the forms that might be lowest, and the forms and saddles of the lowest routes, aiming at 0.03 eV/Å, on 5 k-points and with a Gaussian smearing of 0.01 eV. Those runs had no spin. For some lesser hop it found only a path that stays under the route's top, and no saddle. Hops in which atoms pass from site to site in a ring round the cell were left out. Each relaxed hop was traced from end to end, in steps that move no atom by more than about 0.7 Å, so a short one may have no points but its ends and its top. No frequencies were calculated. Each energy is a single point on 5 k-points, with a search for lower electronic states, extrapolated from a smearing of 0.01 eV. In the hybrids that search is the program's lighter one. The other methods are such single points on r²SCAN's deciding structures, on 5 k-points, scaled to their own volume of Si: HSE06 (300 eV, lengths × 0.999), DD-PBE0 (300 eV, lengths × 1.0024) and PBEsol (300 eV, lengths × 0.9978). Lengths, charges and moments are r²SCAN's. DD-PBE0 is a dielectric-dependent hybrid, whose share of exact exchange, 0.085, is one over r²SCAN's electronic permittivity of the host. Levels are means over the k-points, counted from the perfect crystal's valence edge. One with little share near the defect is the host's. A route is a chain of hops that carries Ge on without end, at least partly along the named direction, and its migration barrier is its highest point over that defect's lowest form. A guest and its vacancy or extra atom travel together, within about half the cell's width, so routes on which they part are left out. Each migration barrier counts from the lowest state in its own cell, so where the boundary binds the mover it can have a higher one than the crystal and still carry more.", "known_errors": "In random cases with a gap, a second search, twice as hard and on another potential, changed the easiest direction's value by 0.14 eV on average (10% of the mean value), and by over 0.1 eV in 2 of 12, and the other direction's by 0.05 eV on average (3% of the mean value), and by over 0.1 eV in 1 of 10. In tests, mostly of metals' grain boundaries, a new search in a cell of about twice the area changed the easiest direction's value by 0.15 eV on average (8% of the mean value), and by over 0.1 eV in 7 of 12, and the other direction's by 0.13 eV on average (6% of the mean value), and by over 0.1 eV in 3 of 11. One ordered boundary or interface at 0 K isn't a real one, which is more disordered and has many routes.", "lab_check": "Too few measurements could be compared to pass or fail our migration barriers in semiconductors. The mean error of r²SCAN was 1.39 eV for 5 activation energies of guests in polycrystalline Si, two of them of one guest (51% of their size, with 4 of ours too low). A dopant's measured one includes the cost of forming the defect that carries it, which a migration barrier doesn't. Counted instead from the dopant on its site, as we did only afterwards, As's two values are 30 and 33% too low.", "clean_boundary": {"method": "r²SCAN", "crystal": "diamond", "sigma": 5, "disorientation_deg": 36.87, "energy_J_m2": 0.424, "excess_volume_A": 0.03, "work_of_separation_J_m2": 2.96, "roomiest_hole_radius_A": 2.53, "roomiest_hole_radius_in_the_bulk_A": 2.36, "repeat_in_coincidence_cells": 1, "found_by": "A search of 1,396 trials on interatomic potentials, ranked by the learned PET-MAD, varied the grains' slide, the boundary's number of atoms and its repeat, at the crystal's composition. r²SCAN relaxed the lowest candidates, and this is the lowest of those that ended soundly, or the simplest that ties with it."}, "gap_of_the_perfect_crystal_eV": {"r²SCAN": 0.77, "HSE06": 1.13, "DD-PBE0": 0.99, "PBEsol": 0.47}, "in_the_perfect_crystal": [{"defect": "Ge as an interstitial, or on a site beside an interstitial Si atom", "searched": {"PET-MAD": {"starts": 104, "forms": 11, "paths": 449}, "r²SCAN": {"forms": 17, "paths": 18, "further_tops_looked_at": 22}}, "forms": [{"form": "A", "Ge": {"neighbours_A": {"Si": [2.39, 2.39, 2.39, 2.41]}, "next_atom_beyond_those_A": 3.82, "Voronoi_volume_A3": 20.9, "from_the_nearest_Si_site_A": 0.06, "Bader_charge_e": -0.39}, "Si_atom_farthest_off_a_site": {"neighbours_A": {"Si": [2.36, 2.37, 2.38, 2.38, 2.38, 2.38]}, "next_atom_beyond_those_A": 3.29, "Voronoi_volume_A3": 15.9, "from_the_nearest_Si_site_A": 2.22}, "Ge_to_that_A": 4.51, "host_atoms_well_off_their_sites": 1, "levels": {"r²SCAN": {"highest_filled": {"eV": 0.24, "share_near_the_defect": 0.49}, "lowest_empty": {"eV": 0.96, "share_near_the_defect": 0.08}}, "HSE06": {"highest_filled": {"eV": 0.39, "share_near_the_defect": 0.51}, "lowest_empty": {"eV": 1.33, "share_near_the_defect": 0.07}}}, "over_the_lowest_form_eV": {"r²SCAN": 0.0}}, {"form": "B", "Ge": {"neighbours_A": {"Si": [2.37, 2.46, 2.55, 2.55, 2.86, 2.88, 2.88]}, "next_atom_beyond_those_A": 3.31, "Voronoi_volume_A3": 18.9, "from_the_nearest_Si_site_A": 1.44, "Bader_charge_e": -0.18}, "host_atoms_well_off_their_sites": 1, "levels": {"r²SCAN": {"highest_filled": {"eV": -0.02, "share_near_the_defect": 0.36}, "lowest_empty": {"eV": 0.78, "share_near_the_defect": 0.32}}, "HSE06": {"highest_filled": {"eV": 0.06, "share_near_the_defect": 0.39}, "lowest_empty": {"eV": 1.15, "share_near_the_defect": 0.3}}}, "over_the_lowest_form_eV": {"r²SCAN": 0.01}}, {"form": "C", "Ge": {"neighbours_A": {"Si": [2.38, 2.38, 2.38, 2.4]}, "next_atom_beyond_those_A": 3.63, "Voronoi_volume_A3": 20.8, "from_the_nearest_Si_site_A": 0.06, "Bader_charge_e": -0.38}, "Si_atom_farthest_off_a_site": {"neighbours_A": {"Si": [2.37, 2.37, 2.37, 2.38, 2.38, 2.38]}, "next_atom_beyond_those_A": 3.44, "Voronoi_volume_A3": 16.1, "from_the_nearest_Si_site_A": 2.24}, "Ge_to_that_A": 3.63, "host_atoms_well_off_their_sites": 1, "levels": {"r²SCAN": {"highest_filled": {"eV": 0.16, "share_near_the_defect": 0.46}, "lowest_empty": {"eV": 0.96, "share_near_the_defect": 0.08}}}, "over_the_lowest_form_eV": {"r²SCAN": 0.03}}, {"form": "D", "Ge": {"neighbours_A": {"Si": [2.39, 2.39, 2.39, 2.39]}, "next_atom_beyond_those_A": 3.49, "Voronoi_volume_A3": 20.7, "from_the_nearest_Si_site_A": 0.03, "Bader_charge_e": -0.38}, "Si_atom_farthest_off_a_site": {"neighbours_A": {"Si": [2.32, 2.39, 2.48, 2.48, 2.88, 2.89, 2.9]}, "next_atom_beyond_those_A": 3.37, "Voronoi_volume_A3": 18.3, "from_the_nearest_Si_site_A": 1.39}, "Ge_to_that_A": 3.49, "host_atoms_well_off_their_sites": 2, "levels": {"r²SCAN": {"highest_filled": {"eV": -0.02, "share_near_the_defect": 0.38}, "lowest_empty": {"eV": 0.76, "share_near_the_defect": 0.34}}}, "over_the_lowest_form_eV": {"r²SCAN": 0.07}}], "main_hops": [{"hop": 1, "between_forms": ["A", "C"], "atoms_that_move_A": [["Si", 1.76]], "Si_at_the_top": {"neighbours_A": {"Si": [2.4, 2.4, 2.51, 2.54, 2.57, 2.74, 2.74, 2.78, 2.79, 2.99]}, "next_atom_beyond_those_A": 4.32, "Voronoi_volume_A3": 15.6, "Bader_charge_e": 0.11, "moment_muB": 0.14}, "levels": {"r²SCAN": {"highest_filled": {"eV": 0.92, "share_near_the_defect": 0.17}, "lowest_empty": {"eV": 0.95, "share_near_the_defect": 0.18}, "cell_moment_muB": 0.97}}, "top_over_its_two_ends_eV": {"r²SCAN": [0.38, 0.35]}, "top_over_the_lowest_form_eV": {"r²SCAN": 0.38}}, {"hop": 2, "between_forms": ["C", "B"], "atoms_that_move_A": [["Si", 3.02], ["Ge", 1.42]], "Ge_at_the_top": {"neighbours_A": {"Si": [2.39, 2.4, 2.46, 2.47, 2.82]}, "next_atom_beyond_those_A": 3.82, "Voronoi_volume_A3": 20.6, "Bader_charge_e": -0.35, "moment_muB": -0.02}, "levels": {"r²SCAN": {"highest_filled": {"eV": 0.94, "share_near_the_defect": 0.23}, "lowest_empty": {"eV": 0.98, "share_near_the_defect": 0.26}, "cell_moment_muB": -1.0}, "HSE06": {"highest_filled": {"eV": 1.29, "share_near_the_defect": 0.2}, "lowest_empty": {"eV": 1.35, "share_near_the_defect": 0.25}, "cell_moment_muB": 1.0}}, "top_over_its_two_ends_eV": {"r²SCAN": [0.37, 0.4]}, "top_over_the_lowest_form_eV": {"r²SCAN": 0.41}}, {"hop": 3, "between_forms": ["B", "B"], "atoms_that_move_A": [["Ge", 1.33], ["Si", 1.3], ["Si", 1.3]], "Ge_at_the_top": {"neighbours_A": {"Si": [2.31, 2.36, 2.47, 2.54, 2.58, 2.72]}, "next_atom_beyond_those_A": 3.02, "Voronoi_volume_A3": 17.0}, "levels": {"r²SCAN": {"highest_filled": {"eV": 0.41, "share_near_the_defect": 0.62}, "lowest_empty": {"eV": 0.86, "share_near_the_defect": 0.33}}, "HSE06": {"highest_filled": {"eV": 0.56, "share_near_the_defect": 0.65}, "lowest_empty": {"eV": 1.23, "share_near_the_defect": 0.31}}}, "top_over_its_two_ends_eV": {"r²SCAN": [0.45, 0.45]}, "top_over_the_lowest_form_eV": {"r²SCAN": 0.46}}], "lowest_route_in_any_direction": {"hops_in_a_repeat": 9, "repeat_A": 3.85, "highest_hop": 3, "migration_barrier_eV": {"r²SCAN": 0.46, "HSE06": 0.68, "DD-PBE0": 0.55, "PBEsol": 0.51}}}], "at_the_boundary": [{"defect": "Ge as an interstitial, or on a site beside an interstitial Si atom", "searched": {"PET-MAD": {"starts": 179, "forms": 92, "paths": 2013}, "r²SCAN": {"forms": 49, "paths": 26, "further_tops_looked_at": 84}}, "forms": [{"form": "A", "Ge": {"height_A": 0.68, "neighbours_A": {"Si": [2.38, 2.52, 2.57, 2.59]}, "next_atom_beyond_those_A": 2.86, "Voronoi_volume_A3": 20.0, "from_the_nearest_Si_site_A": 1.52, "Bader_charge_e": -0.13}, "host_atoms_well_off_their_sites": 1, "levels": {"r²SCAN": {"highest_filled": {"eV": 0.11, "share_near_the_defect": 0.4}, "lowest_empty": {"eV": 0.93, "share_near_the_defect": 0.39}}, "HSE06": {"highest_filled": {"eV": 0.19, "share_near_the_defect": 0.41}, "lowest_empty": {"eV": 1.3, "share_near_the_defect": 0.38}}}, "over_the_lowest_form_eV": {"r²SCAN": 0.0}}, {"form": "B", "Ge": {"height_A": 0.0, "neighbours_A": {"Si": [2.57, 2.58, 2.59, 2.59, 2.62, 2.62, 2.62]}, "next_atom_beyond_those_A": 3.39, "Voronoi_volume_A3": 18.5, "from_the_nearest_Si_site_A": 2.49, "Bader_charge_e": -0.14}, "levels": {"r²SCAN": {"highest_filled": {"eV": 0.42, "share_near_the_defect": 0.47}, "lowest_empty": {"eV": 1.03, "share_near_the_defect": 0.16}}}, "over_the_lowest_form_eV": {"r²SCAN": 0.34}}, {"form": "C", "Ge": {"height_A": 0.78, "neighbours_A": {"Si": [2.37, 2.39, 2.43, 2.48]}, "next_atom_beyond_those_A": 3.03, "Voronoi_volume_A3": 19.7, "from_the_nearest_Si_site_A": 0.07}, "Si_atom_farthest_off_a_site": {"height_A": 1.14, "neighbours_A": {"Si": [2.3, 2.32]}, "next_atom_beyond_those_A": 2.69, "Voronoi_volume_A3": 19.5, "from_the_nearest_Si_site_A": 1.83}, "Ge_to_that_A": 3.03, "host_atoms_well_off_their_sites": 1, "levels": {"r²SCAN": {"highest_filled": {"eV": 0.11, "share_near_the_defect": 0.57}, "lowest_empty": {"eV": 0.92, "share_near_the_defect": 0.48}}}, "over_the_lowest_form_eV": {"r²SCAN": 0.36}}, {"form": "D", "Ge": {"height_A": 1.43, "neighbours_A": {"Si": [2.47, 2.54, 2.54, 2.55, 2.65, 2.7, 2.9, 3.0]}, "next_atom_beyond_those_A": 3.18, "Voronoi_volume_A3": 18.1, "from_the_nearest_Si_site_A": 2.35}, "levels": {"r²SCAN": {"highest_filled": {"eV": 0.65, "share_near_the_defect": 0.44}, "lowest_empty": {"eV": 1.0, "share_near_the_defect": 0.25}}}, "over_the_lowest_form_eV": {"r²SCAN": 0.7}}], "main_hops": [{"hop": 1, "between_forms": ["one that isn't listed", "D"], "atoms_that_move_A": [["Ge", 1.85]], "Ge_at_the_top": {"height_A": 1.18, "neighbours_A": {"Si": [2.45, 2.52, 2.53, 2.53, 2.75, 2.83, 2.95, 3.1]}, "next_atom_beyond_those_A": 3.17, "Voronoi_volume_A3": 18.2}, "levels": {"r²SCAN": {"highest_filled": {"eV": 0.59, "share_near_the_defect": 0.53}, "lowest_empty": {"eV": 1.01, "share_near_the_defect": 0.28}}, "HSE06": {"highest_filled": {"eV": 0.77, "share_near_the_defect": 0.56}, "lowest_empty": {"eV": 1.38, "share_near_the_defect": 0.27}}}, "top_over_the_lowest_form_eV": {"r²SCAN": 0.72}}, {"hop": 2, "between_forms": ["B", "D"], "atoms_that_move_A": [["Ge", 2.69]], "Ge_at_the_top": {"height_A": 1.45, "neighbours_A": {"Si": [2.44, 2.5, 2.51, 2.53, 2.71, 2.81, 2.92]}, "next_atom_beyond_those_A": 3.14, "Voronoi_volume_A3": 18.3}, "levels": {"r²SCAN": {"highest_filled": {"eV": 0.63, "share_near_the_defect": 0.52}, "lowest_empty": {"eV": 1.01, "share_near_the_defect": 0.29}}, "HSE06": {"highest_filled": {"eV": 0.79, "share_near_the_defect": 0.54}, "lowest_empty": {"eV": 1.38, "share_near_the_defect": 0.27}}}, "top_over_its_two_ends_eV": {"r²SCAN": [0.44, 0.08]}, "top_over_the_lowest_form_eV": {"r²SCAN": 0.78}}, {"hop": 3, "between_forms": ["one that isn't listed", "one that isn't listed"], "atoms_that_move_A": [["Si", 2.51], ["Si", 2.18], ["Si", 1.41]], "Si_at_the_top": {"height_A": 0.67, "neighbours_A": {"Si": [2.32, 2.41, 2.63, 2.82, 2.92], "Ge": [2.7]}, "next_atom_beyond_those_A": 3.11, "Voronoi_volume_A3": 18.9}, "levels": {"r²SCAN": {"highest_filled": {"eV": 0.42, "share_near_the_defect": 0.63}, "lowest_empty": {"eV": 0.91, "share_near_the_defect": 0.45}}, "HSE06": {"highest_filled": {"eV": 0.55, "share_near_the_defect": 0.65}, "lowest_empty": {"eV": 1.28, "share_near_the_defect": 0.44}}}, "top_over_the_lowest_form_eV": {"r²SCAN": 1.03}}, {"hop": 4, "between_forms": ["A", "C"], "atoms_that_move_A": [["Si", 2.87], ["Ge", 2.27], ["Si", 1.47]], "Ge_at_the_top": {"height_A": 0.77, "neighbours_A": {"Si": [2.38, 2.41, 2.49, 2.5, 2.7]}, "next_atom_beyond_those_A": 3.36, "Voronoi_volume_A3": 19.9}, "levels": {"r²SCAN": {"highest_filled": {"eV": 0.58, "share_near_the_defect": 0.58}, "lowest_empty": {"eV": 0.96, "share_near_the_defect": 0.38}}, "HSE06": {"highest_filled": {"eV": 0.75, "share_near_the_defect": 0.6}, "lowest_empty": {"eV": 1.33, "share_near_the_defect": 0.37}}}, "top_over_its_two_ends_eV": {"r²SCAN": [1.04, 0.68]}, "top_over_the_lowest_form_eV": {"r²SCAN": 1.04}}], "lowest_route_along_[001]": {"hops_in_a_repeat": 4, "repeat_A": {"[001]": 5.44, "[1-20]": 0.0}, "highest_hop": 2, "migration_barrier_eV": {"r²SCAN": 0.78, "HSE06": 0.83, "DD-PBE0": 0.76, "PBEsol": 0.67}}, "lowest_route_along_[1-20]": {"hops_in_a_repeat": 8, "repeat_A": {"[001]": 2.72, "[1-20]": 6.09}, "highest_hop": 4, "migration_barrier_eV": {"r²SCAN": 1.04, "HSE06": 1.06, "DD-PBE0": 1.01, "PBEsol": 0.93}}}], "result": {"in the perfect crystal": {"migration_barrier_eV": {"r²SCAN": 0.46, "HSE06": 0.68, "DD-PBE0": 0.55, "PBEsol": 0.51}}, "along [001]": {"migration_barrier_eV": {"r²SCAN": 0.78, "HSE06": 0.83, "DD-PBE0": 0.76, "PBEsol": 0.67}}, "along [1-20]": {"migration_barrier_eV": {"r²SCAN": 1.04, "HSE06": 1.06, "DD-PBE0": 1.01, "PBEsol": 0.93}}, "segregation_energy_eV_negative_if_bound": {"r²SCAN": -1.48, "HSE06": -1.46, "DD-PBE0": -1.37, "PBEsol": -1.27}, "easiest_top_over_the_lowest_state_in_the_perfect_crystal_eV": {"r²SCAN": -0.7, "HSE06": -0.63, "DD-PBE0": -0.6, "PBEsol": -0.6}, "easiest_direction_less_the_perfect_crystal_eV": {"r²SCAN": 0.32, "HSE06": 0.15, "DD-PBE0": 0.21, "PBEsol": 0.17}, "agreement": "The methods agree on the sign. In r²SCAN, HSE06, DD-PBE0 and PBEsol the migration barrier is higher along the boundary. They span 0.17 eV, or 53% of the largest.", "with_the_segregation_energy_counted": {"about": "That difference plus the segregation energy is the change in the activation energy of the flux that this defect carries, while it's dilute and in equilibrium with the perfect crystal. A strongly bound one soon fills its sites, and then gains less. Another defect may carry more.", "easiest_direction_less_the_perfect_crystal_eV": {"r²SCAN": -1.16, "HSE06": -1.31, "DD-PBE0": -1.15, "PBEsol": -1.11}, "agreement": "The methods agree on the sign. In r²SCAN, HSE06, DD-PBE0 and PBEsol that flux has a lower activation energy along the boundary. They span 0.20 eV, or 15% of the largest."}, "second_code": "On the same structures and the relaxations' k-points, r²SCAN gives the easiest route a migration barrier of 0.78 eV in our DFT code and 0.78 eV in VASP, 1% apart.", "log10_rates": {"about": "The common logarithm of (kT/h) exp(−E/kT), per second, with that migration barrier as E. The prefactor is assumed, and entropies and correlation are left out, so it may be off by a few powers of ten. It's for a defect that is already there.", "at_400_C": {"easiest direction": {"r²SCAN": 7.3, "HSE06": 6.9, "DD-PBE0": 7.5, "PBEsol": 8.1, "spread": 1.2}, "perfect crystal": {"r²SCAN": 9.7, "HSE06": 8.1, "DD-PBE0": 9.0, "PBEsol": 9.3, "spread": 1.6}}, "at_1000_C": {"easiest direction": {"r²SCAN": 10.3, "HSE06": 10.1, "DD-PBE0": 10.4, "PBEsol": 10.8, "spread": 0.7}, "perfect crystal": {"r²SCAN": 11.6, "HSE06": 10.7, "DD-PBE0": 11.2, "PBEsol": 11.4, "spread": 0.9}}}}, "structures": {"of": "Ge as an interstitial, or on a site beside an interstitial Si atom, at the boundary, relaxed in r²SCAN", "cell_A": [[8.1664, 6.0868, 0.0], [-8.1664, 6.0868, 0.0], [0.0, 0.0, 29.2771]], "boundary_at_z_A": 14.64, "symbols": "Si Si Si Si Si Si Si Si Si Si Si Si Si Si Si Si Si Si Si Si Si Si Si Si Si Si Si Si Si Si Si Si Si Si Si Si Si Si Si Si Si Si Si Si Si Si Si Si Si Si Si Si Si Si Si Si Si Si Si Si Si Si Si Si Si Si Si Si Si Si Si Si Si Si Si Si Si Si Si Si Si Si Si Si Si Si Si Si Si Si Si Si Si Si Si Si Si Si Si Si Si Si Si Si Si Si Si Si Si Si Si Si Si Si Si Si Si Si Si Si Si Si Si Si Si Si Si Si Si Si Si Si Si Si Si Si Si Si Si Si Si Si Si Si Ge", "lowest_form_A": [[2.72, 2.88, 0.0], [-0.91, 4.26, 0.76], [0.48, 0.05, 1.11], [1.75, 1.85, 1.86], [3.69, 1.85, 27.41], [4.97, 0.05, 28.17], [0.91, 4.26, 28.52], [0.0, 8.96, 0.0], [-3.63, 10.34, 0.76], [-2.25, 6.14, 1.11], [-0.97, 7.94, 1.86], [0.97, 7.94, 27.41], [2.25, 6.14, 28.17], [-1.81, 10.34, 28.52], [5.44, 8.96, 0.0], [1.81, 10.34, 0.76], [3.2, 6.14, 1.11], [4.47, 7.94, 1.86], [6.42, 7.94, 27.41], [7.69, 6.14, 28.17], [3.63, 10.34, 28.52], [0.38, 3.62, 2.58], [1.78, 5.49, 2.95], [3.15, 1.21, 3.64], [-0.98, 3.03, 4.37], [3.12, 4.89, 4.82], [1.77, 0.6, 5.47], [0.42, 2.42, 6.15], [1.78, 4.28, 6.66], [3.12, 0.0, 7.31], [4.49, 1.81, 7.93], [3.14, 3.68, 8.48], [-0.93, 5.46, 9.12], [0.4, 1.2, 9.8], [1.76, 3.06, 10.27], [0.43, 4.89, 10.99], [4.57, 0.58, 11.54], [3.22, 2.42, 11.96], [-1.05, 4.22, 12.76], [-2.29, 6.07, 13.45], [2.01, 1.73, 13.78], [-1.08, 3.95, 15.24], [3.71, 1.75, 15.41], [2.26, 6.06, 15.82], [0.98, 4.22, 16.53], [2.35, 2.43, 17.17], [0.93, 0.61, 17.6], [-0.44, 4.9, 18.32], [3.68, 3.05, 18.99], [-0.4, 1.2, 19.48], [0.93, 5.47, 20.17], [2.31, 3.66, 20.79], [0.95, 1.8, 21.32], [2.32, 0.0, 21.96], [-1.78, 4.28, 22.62], [-0.42, 2.42, 23.13], [3.67, 0.61, 23.8], [2.33, 4.89, 24.44], [0.98, 3.03, 24.91], [2.29, 1.21, 25.63], [-1.78, 5.49, 26.33], [-0.38, 3.62, 26.7], [-2.34, 9.71, 2.57], [-0.94, 11.58, 2.95], [0.43, 7.3, 3.64], [-3.7, 9.12, 4.35], [0.39, 10.98, 4.83], [-0.95, 6.69, 5.47], [-2.31, 8.51, 6.13], [-0.96, 10.37, 6.66], [0.42, 6.08, 7.3], [1.77, 7.89, 7.96], [0.42, 9.76, 8.48], [-3.67, 11.57, 9.16], [-2.28, 7.28, 9.72], [-0.97, 9.15, 10.26], [-2.28, 10.97, 10.99], [1.79, 6.69, 11.7], [0.39, 8.57, 12.06], [-3.68, 10.31, 12.78], [-5.04, 12.05, 13.58], [-0.9, 7.9, 13.87], [-2.71, 9.28, 14.64], [0.9, 7.91, 15.41], [-0.48, 12.19, 15.74], [-1.75, 10.36, 16.48], [-0.39, 8.58, 17.22], [-1.78, 6.7, 17.59], [-3.15, 10.96, 18.3], [0.97, 9.15, 19.01], [-3.12, 7.28, 19.47], [-1.78, 11.57, 20.12], [-0.42, 9.76, 20.8], [-1.77, 7.9, 21.31], [-0.42, 6.09, 21.99], [-4.49, 10.37, 22.6], [-3.14, 8.5, 23.13], [0.95, 6.69, 23.81], [-0.39, 10.98, 24.45], [-1.74, 9.12, 24.91], [-0.43, 7.3, 25.64], [-4.5, 11.58, 26.32], [-3.1, 9.71, 26.7], [3.1, 9.7, 2.58], [4.5, 11.58, 2.95], [5.87, 7.3, 3.65], [1.74, 9.12, 4.37], [5.83, 10.98, 4.83], [4.5, 6.69, 5.47], [3.14, 8.5, 6.15], [4.48, 10.37, 6.67], [5.84, 6.08, 7.32], [7.21, 7.89, 7.96], [5.86, 9.75, 8.49], [1.77, 11.57, 9.15], [3.11, 7.28, 9.8], [4.46, 9.14, 10.28], [3.15, 10.96, 10.98], [7.24, 6.69, 11.67], [5.79, 8.51, 12.09], [1.74, 10.35, 12.79], [0.46, 12.17, 13.53], [4.48, 7.88, 13.89], [2.71, 9.29, 14.64], [6.2, 7.89, 15.49], [5.1, 12.0, 15.7], [3.68, 10.31, 16.5], [4.95, 8.51, 17.32], [3.6, 6.66, 17.71], [2.29, 10.98, 18.28], [6.4, 9.15, 19.01], [2.28, 7.28, 19.55], [3.67, 11.58, 20.11], [5.02, 9.76, 20.8], [3.67, 7.9, 21.34], [5.04, 6.09, 21.96], [0.96, 10.37, 22.61], [2.3, 8.51, 23.15], [6.39, 6.69, 23.81], [5.04, 10.98, 24.46], [3.7, 9.12, 24.92], [5.02, 7.3, 25.63], [0.94, 11.58, 26.32], [2.34, 9.71, 26.7], [1.15, 3.94, 13.96]], "top_of_the_easiest_route_A": [[2.72, 2.88, 0.0], [-0.91, 4.26, 0.76], [0.48, 0.05, 1.11], [1.75, 1.85, 1.86], [3.69, 1.85, 27.41], [4.97, 0.05, 28.17], [0.91, 4.26, 28.52], [0.0, 8.96, 0.0], [-3.63, 10.34, 0.76], [-2.25, 6.14, 1.11], [-0.97, 7.94, 1.86], [0.97, 7.94, 27.41], [2.25, 6.14, 28.17], [-1.81, 10.34, 28.52], [5.44, 8.96, 0.0], [1.81, 10.34, 0.76], [3.2, 6.14, 1.11], [4.47, 7.94, 1.86], [6.42, 7.94, 27.41], [7.69, 6.14, 28.17], [3.63, 10.34, 28.52], [0.38, 3.62, 2.58], [1.78, 5.49, 2.95], [3.15, 1.2, 3.64], [-0.98, 3.02, 4.36], [3.11, 4.88, 4.82], [1.76, 0.59, 5.46], [0.41, 2.41, 6.14], [1.76, 4.27, 6.66], [3.11, -0.01, 7.3], [4.47, 1.8, 7.95], [3.13, 3.66, 8.48], [-0.95, 5.46, 9.14], [0.38, 1.18, 9.75], [1.71, 3.06, 10.24], [0.42, 4.88, 10.98], [4.51, 0.6, 11.66], [3.09, 2.45, 12.0], [-0.99, 4.27, 12.78], [-2.28, 6.05, 13.53], [1.84, 1.94, 13.88], [-0.02, 3.25, 14.64], [3.56, 1.8, 15.46], [2.2, 6.07, 15.77], [0.95, 4.26, 16.52], [2.31, 2.49, 17.27], [0.92, 0.62, 17.66], [-0.44, 4.89, 18.3], [3.7, 3.08, 19.03], [-0.4, 1.22, 19.52], [0.95, 5.5, 20.12], [2.3, 3.69, 20.81], [0.96, 1.82, 21.34], [2.33, 0.01, 21.97], [-1.76, 4.29, 22.61], [-0.42, 2.43, 23.15], [3.67, 0.61, 23.81], [2.33, 4.9, 24.45], [0.98, 3.04, 24.92], [2.29, 1.21, 25.63], [-1.78, 5.49, 26.33], [-0.38, 3.62, 26.7], [-2.35, 9.7, 2.58], [-0.94, 11.57, 2.94], [0.42, 7.29, 3.64], [-3.7, 9.11, 4.36], [0.38, 10.97, 4.82], [-0.95, 6.68, 5.47], [-2.31, 8.49, 6.14], [-0.96, 10.36, 6.65], [0.39, 6.08, 7.31], [1.78, 7.87, 7.94], [0.44, 9.73, 8.43], [-3.7, 11.58, 9.15], [-2.33, 7.25, 9.76], [-0.95, 9.1, 10.18], [-2.24, 10.91, 10.93], [1.78, 6.68, 11.67], [0.36, 8.57, 12.03], [-3.82, 10.34, 12.79], [-5.02, 12.15, 13.56], [-0.94, 7.94, 13.87], [-2.84, 9.3, 14.74], [0.88, 7.96, 15.4], [-0.44, 12.15, 15.78], [-1.77, 10.36, 16.54], [-0.41, 8.58, 17.23], [-1.8, 6.7, 17.6], [-3.16, 11.0, 18.32], [0.97, 9.16, 19.02], [-3.12, 7.29, 19.48], [-1.78, 11.59, 20.15], [-0.42, 9.77, 20.8], [-1.76, 7.9, 21.32], [-0.4, 6.1, 21.97], [-4.49, 10.38, 22.62], [-3.14, 8.51, 23.13], [0.95, 6.7, 23.81], [-0.39, 10.99, 24.45], [-1.74, 9.12, 24.91], [-0.43, 7.3, 25.63], [-4.5, 11.58, 26.33], [-3.1, 9.71, 26.7], [3.1, 9.7, 2.58], [4.5, 11.57, 2.95], [5.88, 7.29, 3.64], [1.74, 9.11, 4.36], [5.83, 10.97, 4.83], [4.5, 6.67, 5.46], [3.15, 8.48, 6.13], [4.48, 10.36, 6.66], [5.83, 6.06, 7.31], [7.19, 7.88, 7.93], [5.86, 9.74, 8.47], [1.76, 11.55, 9.14], [3.1, 7.28, 9.8], [4.46, 9.14, 10.25], [3.15, 10.97, 10.96], [7.24, 6.74, 11.67], [5.81, 8.58, 12.05], [1.76, 10.35, 12.76], [0.55, 12.21, 13.56], [4.53, 7.92, 13.88], [2.72, 9.31, 14.63], [6.36, 7.92, 15.39], [4.95, 12.12, 15.76], [3.68, 10.32, 16.51], [5.07, 8.56, 17.22], [3.65, 6.71, 17.61], [2.29, 10.98, 18.3], [6.41, 9.15, 19.02], [2.32, 7.3, 19.49], [3.67, 11.58, 20.13], [5.03, 9.77, 20.8], [3.68, 7.9, 21.32], [5.04, 6.1, 21.98], [0.96, 10.38, 22.61], [2.3, 8.51, 23.14], [6.4, 6.7, 23.82], [5.06, 10.99, 24.45], [3.7, 9.12, 24.91], [5.01, 7.3, 25.64], [0.94, 11.58, 26.33], [2.34, 9.71, 26.7], [6.81, 4.55, 13.19]]}, "run_times": ["search for forms and paths on the learned potential PET-MAD (145 atoms): 4,326 s on 16 vCPUs (AMD EPYC).", "r²SCAN relaxations of forms, paths and saddles in our DFT code, 83 runs (145 to 217 atoms): 64 to 8,335 s each on 8 vCPUs (AMD EPYC, Intel Xeon).", "search for forms and paths on the learned potential PET-MAD, 34 runs (145 to 217 atoms): 3 to 7,803 s each on 8 vCPUs (AMD EPYC, Intel Xeon).", "r²SCAN single point, with a search for lower electronic states, in our DFT code, 9 runs (144 to 145 atoms): 156 to 1,587 s each on 8 vCPUs (AMD EPYC, Intel Xeon).", "HSE06 stresses of the perfect crystal, for its lattice, in our DFT code (2 atoms): 7 s on 16 vCPUs (AMD EPYC).", "HSE06 single point, with a search for lower electronic states, in our DFT code, 6 runs (145 to 216 atoms): 18 to 27 s each on one H100.", "r²SCAN electronic permittivity of the perfect crystal in our DFT code (2 atoms): 3 s on 16 vCPUs (AMD EPYC).", "DD-PBE0 stresses of the perfect crystal, for its lattice, in our DFT code (2 atoms): 12 s on 16 vCPUs (AMD EPYC).", "DD-PBE0 single point, with a search for lower electronic states, in our DFT code, 5 runs (145 atoms): 19 to 22 s each on one H100.", "PBEsol stresses of the perfect crystal, for its lattice, in our DFT code (2 atoms): 3 s on 16 vCPUs (AMD EPYC).", "PBEsol single point, with a search for lower electronic states, in our DFT code, 11 runs (144 to 217 atoms): 118 to 663 s each on 8 vCPUs (AMD EPYC, Intel Xeon).", "HSE06 single point, with a search for lower electronic states, in our DFT code, 5 runs (144 to 217 atoms): 17 to 42 s each on one H200.", "DD-PBE0 single point, with a search for lower electronic states, in our DFT code, 6 runs (144 to 217 atoms): 21 to 50 s each on one H200.", "r²SCAN band edges of the perfect crystal in our DFT code (2 atoms): 3 s on 16 vCPUs (AMD EPYC).", "HSE06 band edges of the perfect crystal in our DFT code (2 atoms): 5 s on 16 vCPUs (AMD EPYC).", "DD-PBE0 band edges of the perfect crystal in our DFT code (2 atoms): 5 s on 16 vCPUs (AMD EPYC).", "PBEsol band edges of the perfect crystal in our DFT code (2 atoms): 3 s on 16 vCPUs (AMD EPYC).", "r²SCAN single point, with a search for lower electronic states, in our DFT code, 8 runs (216 to 217 atoms): 12 to 44 s each on one H200."]}